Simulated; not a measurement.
{"film": "amorphous InGaZnO₄ of low density (5.53 g/cm³)", "defect": "an oxygen vacancy", "series": "Oxygen vacancies in amorphous InGaZnO₄ of low density (5.53 g/cm³), from site to site", "method": "Plane-wave PAW DFT in our DFT code, at the one k-point (¼, ¼, ¼) and at the film's own fixed lattice. r²SCAN found the structures, with the middle of a smooth cutoff at 330 eV in the searches and then at 540 eV. HSE06, DD-PBE0 and HISS are single points at those structures, at 510 eV. DD-PBE0 has 1/ε∞ = 0.292 of exact exchange, by the film's calculated ε∞, and HISS is a double range-separated hybrid. An even number of electrons was relaxed without spin, and then tested for a lower magnetic state in r²SCAN, but in the hybrids only at saddles with a narrow gap. \"HSE06, relaxed\" is no single point, but has each structure converged again in HSE06. At each charge DFT relaxed starting structures about the site, and for a full shell that stayed there a learned potential proposed more. The lowest form at the site was taken, which needn't be the lowest in the cell. Where hops were searched, it then settled, step by step, into any lower minimum that it reaches with its electrons kept, either over less than 0.2 eV or, if that minimum is no hop away, by a way no higher than its lowest hop. Values are for the settled form unless they say otherwise. A vacancy lies at that O site of the perfect film which is left over when all O are matched to those by the least movement, so it can move while trapped electrons stay on some of the same metals. An ionised one often settles at another site, and its main level then includes that move. Annealing, which wasn't done, would let an ionised one find lower sites and the glass close up further about it, and so raise its levels. A hop moves an O or H by over 1.5 Å to another site, or changes what an H is bonded to. It keeps any trapped electrons at every minimum and saddle on its way, and in r²SCAN has a barrier back of at least 0.15 eV. Its barrier is r²SCAN's highest saddle over the start, with no zero-point energy or correction for images. Where it has several, those within 0.1 eV of that one were tested too, and some lower ones, as where its prefactor is large. Its rate adds the waiting time over any of them that lengthens the wait by a quarter or more in some method. An untested one may still be the slowest. A rate is along that one way, and counts no time in any minimum but the start. A hop's end may fall further. A single hop may be undone, so these aren't the activation energies of diffusion. Climbing-image nudged elastic bands (NEBs) ran towards the likeliest neighbouring minima. A saddle was sought at each hump, and any that converged was relaxed down both sides, until saddles, or NEBs with no hump, joined the two ends, or a few rounds had run. The lowest hops found are given, with each sort of end in turn. Rates are from harmonic transition-state theory with quantum modes and no thermal expansion, times Skodje and Truhlar's tunnelling factor for a parabolic barrier. A prefactor is one saddle's rate divided by exp(−barrier/kT), so it includes the zero-point energy, which the barrier leaves out. Every method's rate has r²SCAN's prefactor, in which any other mode within 15 cm⁻¹ of zero counts as 15. The modes are the whole cell's, at the lower cutoff. Structures and charges are r²SCAN's. In, Ga and Zn count as bonded to O within 2.65, 2.35 and 2.5 Å, and to H within 2.45, 2.2 and 2.25. A bond to O is broken or made if it passes that by 0.15 Å on both sides. Coordinates are in Å from the O, the vacant site, the H or the middle of two H.", "film's_making": "The film is modelled by 8 cubic, periodic and stoichiometric cells of 168 atoms, with no surface and no hydrogen of their own. A learned potential cooled each from a melt, at 10 K/ps from 1,900 to 700 K, in a swollen box that it then released, which left it less dense, with wider voids. r²SCAN relaxed the cells to zero pressure, though a cube keeps a shear stress of about 1 GPa, and aged them: it put a vacancy (neutral, and +2) or a proton at each O, or a hydride beside each metal atom, relaxed, undid that and relaxed again, and kept any form that was over 0.04 eV lower with no O–O or metal–metal bond. A wider search can still find lower ones. A sputtered or ALD film isn't made so, and its structure may differ.", "known_errors": "At 34 sites r²SCAN's search was repeated with twice the effort and another seed. Of their 50 lowest barriers, 37 stayed within 0.05 eV. The rest moved by a median of 24%, and three several-fold, mostly as the defect began in another form. At the full cutoff and with opposite finite differences, 12 hops' r²SCAN prefactors moved by 0.08 of a decade (root mean square; 20%), but the harmonic approximation itself wasn't tested. Converged again in cells eight times as large, in r²SCAN at the lower cutoff, 61 barriers moved by 0.10 eV (root mean square; 12% of their mean), and most where the defect rearranges the film widely. Nine more had saddles whose filled level lay over r²SCAN's conduction edge or within 0.3 eV of it, and at least four of those ionised. Even with their electrons kept at the defect, the nine fell by 25% on average (17% in HSE06 at those structures), and two by over 75%. At the same structures, 31 r²SCAN barriers differed in VASP by 0.05 eV (root mean square; 6%). Against the RPA at the same structures, 36 barriers of defects with H were on average 12% lower in r²SCAN, and 7 to 8% in HSE06 and DD-PBE0, while HISS's scattered by 12%. For 24 of bare vacancies, the root mean square difference was 5% in HSE06 and DD-PBE0, 10% in r²SCAN and 14% in HISS. ", "lab_check": "We found no measured barrier or rate that is known to be this defect's, so these values are unchecked. Models of films' anneals and transistors' drift that were built on like calculations have missed their tests against measurements.", "cell": {"atoms": "In24 Ga24 Zn24 O96", "side_Å": 13.11, "film's_density_g/cm³": 5.53}, "site": "cell 1, site 111 (InGa2), an O that was chosen at random, apart from its cell's others", "charges": [{"charge": "+2", "start": {"vacant_O_site_in_the_perfect_film": {"its_metals_(and_how_many_O_each_has)": "Ga at 1.81 Å (4 O), Ga at 1.90 Å (4 O), In at 2.14 Å (6 O)", "Bader_charge_e": -1.31, "electron's_potential_energy_over_the_mean_at_O_eV": 0.33}}, "search": "11 relaxations at neighbouring places, 17 NEBs and 17 saddles, after pooling with another search in this cell", "hops": [{"hop": "the vacancy moves", "saddles_on_the_way": 3, "film's_change": {"furthest_move": "O by 1.93 Å", "move_over_0.5_Å": "8 O, 3 Ga, 1 In and 1 Zn", "bonds_broken": "4 In–O, 2 Ga–O and 1 Zn–O", "bonds_made": "2 In–O, 2 Ga–O and 3 Zn–O"}, "saddle": {"its_unstable_mode_moves_most": "Ga", "moving_O's_metals": "Ga at 1.79 Å (4 O), In at 2.01 Å (6 O)", "atoms_within_3.5_Å_of_the_moving_O_xyz": "O 0.00 0.00 0.00; Ga 1.28 1.01 0.73; In -0.82 -1.23 -1.36; O 0.53 1.73 2.27; O 2.94 0.00 0.71; O 1.23 -2.26 -1.61; O -2.85 -0.92 -0.97; Ga 0.55 -2.86 1.24; Zn 2.70 -1.62 -0.47; O -2.47 0.59 1.98; Ga -1.31 1.98 2.19; Zn -3.17 0.64 0.20; O 2.19 2.53 0.05; O -0.66 -3.40 0.01", "imaginary_wavenumber_cm⁻¹": 104}, "end": {"metals_about_the_emptied_site": "InGaZn"}, "end_over_the_start_eV": {"r²SCAN": 0.19, "HSE06": 0.28, "DD-PBE0": 0.35, "HISS": 0.52, "HSE06, relaxed": 0.31}, "barrier_eV": {"r²SCAN": 0.91, "HSE06": 1.0, "DD-PBE0": 1.06, "HISS": 1.19, "HSE06, relaxed": 1.03}, "barrier's_range_across_methods": {"eV": 0.28, "percent_of_their_mean": 27}, "zero-point_change_eV": -0.07, "rates": {"100 °C": {"prefactor_THz": 18.0, "log10_of_the_rate_per_second": {"r²SCAN": 0.9, "HSE06": -0.3, "DD-PBE0": -1.1, "HISS": -2.9, "HSE06, relaxed": -0.6}, "range_in_decades": 3.8}, "250 °C": {"prefactor_THz": 13.0, "log10_of_the_rate_per_second": {"r²SCAN": 4.3, "HSE06": 3.5, "DD-PBE0": 2.9, "HISS": 1.6, "HSE06, relaxed": 3.2}, "range_in_decades": 2.7}, "400 °C": {"prefactor_THz": 11.0, "log10_of_the_rate_per_second": {"r²SCAN": 6.2, "HSE06": 5.6, "DD-PBE0": 5.1, "HISS": 4.1, "HSE06, relaxed": 5.4}, "range_in_decades": 2.1}}}, {"hop": "the vacancy moves", "saddles_on_the_way": 3, "at_the_highest": "a rearrangement on the way", "film's_change": {"furthest_move": "O by 2.07 Å", "move_over_0.5_Å": "7 O, 2 Ga and 1 Zn", "bonds_broken": "2 In–O, 3 Ga–O and 2 Zn–O", "bonds_made": "1 In–O, 3 Ga–O and 4 Zn–O"}, "saddle": {"its_unstable_mode_moves_most": "Ga", "moving_O's_metals": "Zn at 2.04 Å (4 O), Ga at 2.13 Å (5 O), In at 2.18 Å (5 O)", "atoms_within_3.5_Å_of_the_moving_O_xyz": "O 0.00 0.00 0.00; Zn 1.76 0.37 -0.97; Ga 0.38 -1.84 0.99; In -0.62 1.90 0.85; Ga -2.14 -1.05 -0.30; Zn -0.97 0.72 -2.22; O 1.01 -2.49 -0.65; O -0.34 -1.19 2.61; O -1.61 -1.32 -2.04; O -1.52 -2.42 0.71; O 0.70 1.55 2.48; O 0.91 0.73 -2.79; O -1.30 2.49 -1.18; O -2.63 1.74 1.31", "imaginary_wavenumber_cm⁻¹": 86}, "end": {"metals_about_the_emptied_site": "InGa2Zn"}, "end_over_the_start_eV": {"r²SCAN": 0.84, "HSE06": 0.98, "DD-PBE0": 1.06, "HISS": 1.25, "HSE06, relaxed": 0.99}, "barrier_eV": {"r²SCAN": 1.04, "HSE06": 1.2, "DD-PBE0": 1.28, "HISS": 1.49, "HSE06, relaxed": 1.22}, "barrier's_range_across_methods": {"eV": 0.45, "percent_of_their_mean": 37}, "zero-point_change_eV": -0.09, "rates": {"100 °C": {"prefactor_THz": 120.0, "log10_of_the_rate_per_second": {"r²SCAN": 0.1, "HSE06": -2.1, "DD-PBE0": -3.2, "HISS": -6.0, "HSE06, relaxed": -2.3}, "range_in_decades": 6.1}, "250 °C": {"prefactor_THz": 84.0, "log10_of_the_rate_per_second": {"r²SCAN": 4.0, "HSE06": 2.4, "DD-PBE0": 1.6, "HISS": -0.4, "HSE06, relaxed": 2.2}, "range_in_decades": 4.4}, "400 °C": {"prefactor_THz": 72.0, "log10_of_the_rate_per_second": {"r²SCAN": 6.1, "HSE06": 4.9, "DD-PBE0": 4.3, "HISS": 2.7, "HSE06, relaxed": 4.8}, "range_in_decades": 3.4}}}, {"hop": "the vacancy moves", "saddles_on_the_way": 4, "film's_change": {"furthest_move": "O by 2.71 Å", "move_over_0.5_Å": "6 O and 3 Ga", "bonds_broken": "2 In–O, 3 Ga–O and 3 Zn–O", "bonds_made": "1 In–O, 4 Ga–O and 3 Zn–O"}, "saddle": {"its_unstable_mode_moves_most": "O", "moving_O's_metals": "Ga at 1.79 Å (4 O), Ga at 1.86 Å (4 O), In at 2.27 Å (5 O)", "atoms_within_3.5_Å_of_the_moving_O_xyz": "O 0.00 0.00 0.00; Ga 0.16 -1.55 -0.89; Ga 0.44 0.69 1.67; In -0.98 1.86 -0.86; O -0.29 2.25 1.15; O -1.14 0.30 -2.33; O 2.21 0.21 1.63; Zn 2.67 1.13 -0.04; O -1.71 -2.16 -1.05; O 1.10 -1.43 -2.44; O 1.08 -2.84 0.11; O -0.58 0.01 3.07; Zn 1.73 0.33 -2.97", "imaginary_wavenumber_cm⁻¹": 78}, "end": {"metals_about_the_emptied_site": "Ga2Zn"}, "end_over_the_start_eV": {"r²SCAN": 1.04, "HSE06": 1.12, "DD-PBE0": 1.17, "HISS": 1.28, "HSE06, relaxed": 1.1}, "barrier_eV": {"r²SCAN": 1.49, "HSE06": 1.57, "DD-PBE0": 1.62, "HISS": 1.69, "HSE06, relaxed": 1.57}, "barrier's_range_across_methods": {"eV": 0.2, "percent_of_their_mean": 12}, "zero-point_change_eV": 0.01, "other_saddles_that_slow_it": [{"over_r²SCAN's_highest_eV": {"r²SCAN": 0.0, "HSE06": 0.05, "DD-PBE0": 0.07, "HISS": 0.18}, "imaginary_wavenumber_cm⁻¹": 139, "zero-point_change_eV": -0.04, "prefactor_THz": {"100 °C": 7.1, "250 °C": 5.9, "400 °C": 5.5}}], "rates": {"100 °C": {"prefactor_THz": 1.4, "log10_of_the_rate_per_second": {"r²SCAN": -8.1, "HSE06": -9.3, "DD-PBE0": -10.1, "HISS": -12.4, "HSE06, relaxed": -9.4}, "range_in_decades": 4.3}, "250 °C": {"prefactor_THz": 1.5, "log10_of_the_rate_per_second": {"r²SCAN": -2.3, "HSE06": -3.2, "DD-PBE0": -3.7, "HISS": -5.2, "HSE06, relaxed": -3.2}, "range_in_decades": 3.0}, "400 °C": {"prefactor_THz": 1.6, "log10_of_the_rate_per_second": {"r²SCAN": 0.9, "HSE06": 0.3, "DD-PBE0": -0.2, "HISS": -1.3, "HSE06, relaxed": 0.2}, "range_in_decades": 2.2}}, "notes": ["Its rates count the other saddle given too, while the barrier and the prefactor beside them are those of r²SCAN's highest alone. A height over it is from single points at both saddles, as the search left them, with spin tested only at a narrow gap. Relaxed HSE06 takes HSE06's."]}]}, {"charge": "0", "start": {"vacant_O_site_in_the_perfect_film": {"its_metals_(and_how_many_O_each_has)": "Ga at 1.81 Å (4 O), Ga at 1.90 Å (4 O), In at 2.14 Å (6 O)", "Bader_charge_e": -1.31, "electron's_potential_energy_over_the_mean_at_O_eV": 0.33}, "trapped_electrons": {"of_the_highest_filled_level": "Ga with 3 O has 21% (and gains 0.65 e), In with 4 O has 17% (and gains 0.53 e)", "closest_of_those_metals": "Ga–In at 2.64 Å, against 3.40 in the perfect film"}}, "search": "12 relaxations at neighbouring places, 11 NEBs and 17 saddles", "ionising": "It can give electrons to the conduction band. In r²SCAN the lowest such way found has its top 0.51 eV over the start. That is only an upper bound, and has no rate, since the band lies well over its true edge at this k-point.", "hops": "None with a converged saddle and its electrons trapped all the way was found within about 3.5 eV, which doesn't show that there is none."}], "note_on_the_runs": "A run of rough relaxations has up to four, with the time of all and the steps of the longest.", "run_times": ["rough r²SCAN relaxations of a search, in our DFT code, 6 runs (167 atoms): 284 to 464 s each on 8 vCPUs (AMD EPYC).", "rough r²SCAN bands, with their saddles and descents, in our DFT code, 28 runs (167 atoms): 92 to 1,665 s each on 8 vCPUs (AMD EPYC).", "a rough r²SCAN saddle and its descents, in our DFT code, 2 runs (167 atoms): 403 to 422 s each on 4 vCPUs (Intel Xeon).", "r²SCAN saddle search and single point, in our DFT code, 4 runs (167 atoms): 265 to 580 s each on 8 vCPUs (AMD EPYC, AMD EPYC 9755).", "single points in HSE06, DD-PBE0, HISS, with the search for lower states, in our DFT code, 2 runs (167 atoms): 38 to 40 s each on one H100.", "HSE06 saddle search and single point, in our DFT code (167 atoms): 28 s on one H100.", "r²SCAN relaxation and single point, in our DFT code, 3 runs (167 atoms): 183 to 312 s each on 8 vCPUs (AMD EPYC, Intel Xeon).", "HSE06 relaxation and single point, in our DFT code (167 atoms): 21 s on one H100.", "the whole cell's rough r²SCAN force constants, by finite differences, in our DFT code, 3 runs (167 atoms): 163 to 255 s each on one H200.", "the whole cell's rough r²SCAN force constants, by finite differences, in our DFT code, 2 runs (167 atoms): 171 to 198 s each on one H100.", "single points in HSE06, DD-PBE0, HISS, with the search for lower states, in our DFT code, 4 runs (167 atoms): 39 to 51 s each on one H200.", "HSE06 saddle search and single point, in our DFT code, 2 runs (167 atoms): 26 to 28 s each on one H200.", "HSE06 relaxation and single point, in our DFT code, 2 runs (167 atoms): 21 to 23 s each on one H200.", "single points in r²SCAN, HSE06, DD-PBE0, HISS, with the search for lower states, in our DFT code, 2 runs (167 atoms): 44 to 62 s each on one H100."]}